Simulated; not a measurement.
{"series": "Thermal ALD from MoOCl4 and NH3 and then H2", "what_changes": "the film or its face", "about": "These values are gathered from the members' own records, and the series may have further members that aren't given here. A pair of members is compared in the methods that have both. The methods disagree on it if two put it in opposite orders, each by more than any stated margin, and it's otherwise too close to tell if one is within that margin. Signs are counted likewise. A percentage is null where the mean size is within the margin. Agreement between methods doesn't show that they're right.", "quantities": [{"quantity": "the width of the film's window of self-limited growth up to 400 °C, in K (25 for each temperature in it)", "methods_and_checks": ["Our own mean-field simulations of thermal ALD on one face of the film, every 25 °C from 50 to 650 °C, with rate constants from plane-wave DFT: rev-vdW-DF2's structures and vibrations, and each functional's single points. Doses are 10 Pa of the precursor for 2 s and 100 Pa of each co-reactant for 10 s. optB88-vdW is close kin to rev-vdW-DF2, and RPBE has no dispersion, which can give a molecule a false barrier to landing. The model has only the film's own surface and buries free carbon only where a quantity says so, so it can miss the decomposition that ends a real window. It assumes that by-products never return, so that an uphill cycle can run, that a dose of Si or B limits itself, and that just one layer of a compound film can react in a cycle, and mixes freely. It also assumes that H and a co-reactant's own species don't crowd the precursor's, though in DFT's layers they do. Many windows rest on that, so a note gives rev-vdW-DF2's value with shared crowding where it differs. Each cycle has its own list of steps, whose choice can change a carbon-bearing precursor's growth hundreds of times, and decide whether there is any. A full layer can jam, since a step's products need their whole size in it, which can give a false lack of growth. Growth can be very sensitive to those sizes: making one residue 7% smaller cut one cycle's a hundredfold, and giving fragments that differ only in H their own sizes, in place of one, moved some onsets by over 200 K, in several functionals alike. Growth counts as the film's where it's near its composition, the precursor doesn't go on depositing with its residues, and no one foreign solid stays favoured, with over one atom a nm² of its foreign elements on the face, through all the doses (in unlimited growth, the precursor's) of the last cycle, or of most of the last ones where they swing. One usually is after some dose, so a real film may be impure. Growth doesn't count as self-limited where a longer dose of the precursor, or of a co-reactant with Al or Zn, was found to raise the deposit steeply, to several layers. All four functionals put every checked deposition from a halide, a carbonyl or RuO4 too far uphill, by about half of its enthalpy's mean size, so a lack of growth, or etching, may be false even where they agree. This model missed our pass mark against published processes (70% of each outcome right, and temperatures within 50 K, better than guessing their median and 75% in order). So did an earlier version, whose cases guided its changes. It ran at its own doses, on flat faces, and is fitted to no case, but wasn't built blind to any. Growth counted, self-limited or not, at any temperature that the paper tried, unless one foreign solid stayed favoured. The figures are rev-vdW-DF2's. Its new cases are too few for a pass. Of 6 processes that grew the metal, it grew it in 3, but all of those are just old cases with one more dose. In 6 that grew an oxide or a nitride, it grew no metal, but nothing else either. For 7 precursors, its temperatures of decomposition were a mean 219 K from the published ones (42% of the absolute temperature; +162 K with its sign), or 120 K (23%; +40 K) if their carbon can become graphite, against 85 K for guessing their median. Many of the published ones are only upper bounds, and one is disputed. On the old cases, which are no test of the changes, it grew the metal in 19 of the 24 that did (RPBE in 4, and rev-vdW-DF2 in 2 if every adsorbate crowds every other), and wrongly in 3 of the 11 that didn't. It was off by 78 K (16%; +58 K) in 18 lowest reported temperatures of growth, against 47 K for guessing, and by 267 K (50%; +255 K) in 8 of decomposition, or 126 K (24%; +37 K) with graphite, against 86 K. Temperatures outside 50 to 650 °C count as those ends, and without graphite 9 of the 15 precursors didn't decompose below 650 °C. Most of the processes that grew the metal burn the ligands of Ru, Rh or Ir, and none confirms the model's growth from a chloride, or of a silicide or an aluminide. The model also missed our pass mark on published processes for Co, Cu, Ni, Pt, W and four nitrides, with no silicide or aluminide among them. They were listed beforehand, but the model was then changed after runs on closely related cycles, and a few weren't calculated. In rev-vdW-DF2 it grew the metal in 13 of 15 that did (7 if every adsorbate crowds every other, and 4 in RPBE), though two of those were only a Cu precursor's own decomposition. The count stayed at 13 until more of nitrogen's steps were added, which made it 14, but that came after these results had been seen, so the gain is no test. It grew the metal in just 2 of 12 more that had been set aside as poorer tests. It grew a conducting nitride in 2 of 10 that did, and only from 450 °C. Of 28 that gave an oxide, another nitride or nothing, it wrongly grew the conductor in 11 (4 with that crowding), and nothing in 14. With O₂ or O₃ as the only co-reactant, all 12 processes of Co, Cu, Ni and W really gave oxides, but it gave the metal in 7. It was off by a mean 122 K (23% of the absolute temperature; +89 K with its sign) in 11 lowest reported temperatures of growth, most of all on the nitrides, against 79 K for guessing their median. In 11 temperatures of decomposition, many only bounds and none on Cu or Ni, it was off by 264 K (51%; +264 K), or 135 K (26%; +84 K) with graphite, against 66 K. Those figures count as 650 °C the 2 that didn't grow below that, and the 7 that didn't decompose (1 with graphite)."], "members": [{"member": "Mo(110)", "note": "Near or below the simulated amounts of O*, DFT's layers rebuild the face or react, so their saturation is unsure, and a real face may go on reacting.", "rev-vdW-DF2": 0.0, "r²SCAN+rVV10": 0.0, "optB88-vdW": 0.0, "RPBE": 0.0}, {"member": "β-Mo₂N(001)", "note": "On a nitride the model has only some of the states through which a real cycle may run, and the metal has to lose its halogens and organic ligands before it joins the film. That can decide the outcome, so a lack of growth may be false. Near or below the simulated amounts of N*, DFT's layers rebuild the face or react, so their saturation is unsure, and a real face may go on reacting.", "rev-vdW-DF2": 0.0, "r²SCAN+rVV10": 0.0, "optB88-vdW": 0.0, "RPBE": 0.0}], "agreement": {"margin": 25.0, "all methods but RPBE": {"on_each_member's_sign": {"agree": 0, "disagree": 0, "too_close_to_tell": 2}, "on_each_pair's_order": {"agree": 0, "disagree": 0, "too_close_to_tell": 1}}, "all methods": {"on_each_member's_sign": {"agree": 0, "disagree": 0, "too_close_to_tell": 2}, "on_each_pair's_order": {"agree": 0, "disagree": 0, "too_close_to_tell": 1}}, "r²SCAN+rVV10 against rev-vdW-DF2": {"on_each_member's_sign": {"agree": 0, "disagree": 0, "too_close_to_tell": 2}, "on_each_pair's_order": {"agree": 0, "disagree": 0, "too_close_to_tell": 1}, "mean_difference": 0.0, "mean_absolute_difference_as_percent_of_the_mean_size": null, "mean_absolute_difference_in_changes_between_members_as_percent_of_their_mean_size": null}, "optB88-vdW against rev-vdW-DF2": {"on_each_member's_sign": {"agree": 0, "disagree": 0, "too_close_to_tell": 2}, "on_each_pair's_order": {"agree": 0, "disagree": 0, "too_close_to_tell": 1}, "mean_difference": 0.0, "mean_absolute_difference_as_percent_of_the_mean_size": null, "mean_absolute_difference_in_changes_between_members_as_percent_of_their_mean_size": null}, "RPBE against rev-vdW-DF2": {"on_each_member's_sign": {"agree": 0, "disagree": 0, "too_close_to_tell": 2}, "on_each_pair's_order": {"agree": 0, "disagree": 0, "too_close_to_tell": 1}, "mean_difference": 0.0, "mean_absolute_difference_as_percent_of_the_mean_size": null, "mean_absolute_difference_in_changes_between_members_as_percent_of_their_mean_size": null}}}]}